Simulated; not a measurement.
{"material": "I4/mmm MoSi₂(001) on I4/mcm Ba₃SiO₅(001)", "family": "metals on semiconductors and insulators", "design": {"substrate": "Ba3SiO5", "film": "MoSi2", "fit": 1}, "method": "One abrupt interface between two stoichiometric slabs in vacuum, at 0 K, with the film strained to the substrate. Indices are on the axes of each space group's standard setting. Each crystal was relaxed beforehand in r²SCAN+rVV10 in VASP. The learned potential PET-MAD ranked its faces and endings, and with D3 chose the arrangement, and but for magnetic metals and some other magnets set the film's thinning and inner displacements and each slab's far face, which DFT holds as they are. r²SCAN+rVV10 in our DFT code (PAW, 480 eV, dipole correction) relaxed up to 6 Å on each side of the interface, and the same atoms of each slab alone, for up to three pairs of endings. The values are those of the pair with the highest work of separation less the cost of its two cuts, which is the potential's less what the bare slabs gain in DFT. Band edges are those of the unstrained bulk crystals in HSE06, plus any spin–orbit shift from r²SCAN in VASP, lined up by the atoms' potentials in each slab's middle, and followed to the interface along any field there.", "check_against_measurements": {"summary": "The barriers were compared with published measurements on 249 pairs, whatever face was measured and with a pair's two barriers related by its measured gap, and were 0.45 eV off for electrons and 0.53 for holes (root mean square), with the largest misses on wide gaps. Their differences between two substrates under one metal beat predicting none, though for electrons only narrowly without the gaps of over 5 eV, but those between two metals on one substrate didn't: they were 0.44 eV off against 0.38, though 70% of those measured at 0.2 eV or more had the right sign. The works were compared with those of 62 pairs, mostly from liquid drops on ceramics or glass and then raised by 28% (the median by which the solid metals' calculated surface energies exceed their liquids' measured surface tensions), and were 0.76 J/m² too high on average, most of all on nitrides, SiC and diamond, and their differences were worse than predicting none (1.04 against 0.54 J/m²). The dipole is unchecked. Where two metals' barriers were calculated to differ by 0.65 eV or more, the measured difference was typically a third of that, so a ranking of metals is the calculation's, and may not hold in real contacts. The 25 electron barriers that were calculated at 0.6 eV or less, with 1.5 eV or more for holes, were 0.5 eV too low on average. About a fifth of the library was added after this comparison: most of its magnets, ordered alloys and semimetals, every crystal of over 24 atoms, and those with Pr, Nd or a noble gas. Eleven electron barriers with those metals, seven of them Cr's, were then 0.77 eV off, or 0.43 without Cr on BN, which was 2.2 eV too low. Three more were stopped unfinished.", "properties": {"electron barrier": {"bar": "missed, with an error in a change of substrate of 0.63 eV, against a bar of 0.40 and 1.31 for predicting no change", "least_change_taken_as_resolved": "0.65 eV"}, "hole barrier": {"bar": "missed, with an error in a change of substrate of 0.80 eV, against a bar of 0.40 and 1.71 for predicting no change", "least_change_taken_as_resolved": "0.8 eV"}}, "failed": {"a barrier's change between two metals on one substrate": "an error of 0.44 eV, against a bar of 0.40 and 0.38 for predicting no change", "work of separation": "an error in a change of 1.04 J/m², against a bar of 0.45 and 0.54 for predicting no change"}}, "known_limit": "Against measurements of liquid metals on crystals with a gap, this method's works of separation did worse than predicting no change. They are those of ideal, clean faces, and can be many times the measured ones, above all on diamond, SiC and nitrides. Our DFT code often warns that a k-mesh, which is shifted off Γ, lacks the crystal's symmetry. For 107 bulk crystals with that warning, the HSE06 gaps were within 0.1 eV of VASP's. Its effect on the slabs is untested.", "warnings": ["Nothing tests how far the two crystals would react in time, or whether this interface could be grown. Other faces, endings or oxygen contents can give very different values."], "caution": "Some of these results are doubtful; see the notes after them.", "substrate": {"formula": "Ba3SiO5", "space_group": "I4/mcm", "lattice_lengths_A": [7.252, 7.252, 11.241], "face": "(001)", "cells_in_the_ending": 1, "outer_planes_before_relaxing": "Ba₂O, O₄ at 1.8 Å, Ba₂Si₂ at 2.8 Å (the cut goes through a plane of Ba₄O₂, and leaves it partly filled, with Ba₂O)", "on_the_relaxed_bare_face": "each element's outermost atom lies at a depth of 0.0 Å for O, 0.1 Å for Ba and 2.6 Å for Si", "hse06_gap_eV": 4.94, "r2scan_rvv10_gap_without_spin_orbit_coupling_eV": 3.93, "spin_orbit_coupling_included": true, "bare_ionisation_energy_eV": 2.91, "bare_electron_affinity_eV": -2.03}, "film": {"formula": "MoSi2", "space_group": "I4/mmm", "lattice_lengths_A": [3.198, 3.198, 7.817], "face": "(001)", "cells_in_the_ending": 1, "outer_planes_before_relaxing": "Si, Mo at 1.3 Å, Si at 2.6 Å", "on_the_relaxed_bare_face": "each element's outermost atom lies at a depth of 0.0 Å for Si and 1.2 Å for Mo", "note": "The lattice lengths are the unstrained crystal's, and the bare levels the strained film's.", "bare_work_function_eV": 4.62}, "fit": "5 cells of MoSi₂(001) on 1 of Ba₃SiO₅(001), with [2-10] along [100], in 52.6 Å² and 117 atoms; the film is strained by +1.4% and +1.4% in the plane and −0.2% along its normal", "values": {"electron_barrier_eV": 2.77, "hole_barrier_eV": 2.17, "work_of_separation_J_per_m2": 1.51, "shortest_distance_across_A": 1.63, "interface_dipole_eV": 3.87}, "standard_errors": {}, "definitions": {"electron_barrier_eV": "The substrate's conduction edge less the Fermi level.", "hole_barrier_eV": "The Fermi level less the substrate's valence edge.", "work_of_separation_J_per_m2": "The energy to part the interface into two relaxed slabs, with the film still strained.", "shortest_distance_across_A": "The shortest distance between an atom of the substrate and one of the film.", "interface_dipole_eV": "How far joining raises the film's levels against the substrate's, from where a common vacuum level puts them."}, "search": ["the learned potential PET-MAD, with D3's dispersion, relaxed 32 placings, and has a work of separation of 1.38 J/m² for this one", "Ba₃SiO₅ ends, before relaxing and in one cell of its face, in Ba₂O, O₄ at 1.8 Å, Ba₂Si₂ at 2.8 Å (the cut goes through a plane of Ba₄O₂, and leaves it partly filled, with Ba₂O)", "MoSi₂ ends, before relaxing and in one cell of its face, in Si, Mo at 1.3 Å, Si at 2.6 Å"], "other_endings": [], "bonding": "shortest distance across 1.63 Å (Si–O, the film's atom first); contacts within 1.17 times their covalent radii and 0.7 Å of both atoms' shortest: Si–O 1.9 per nm² at 1.63 Å, Si–Ba 7.6 per nm² at 3.35–3.52 Å, Mo–Ba 3.8 per nm² at 3.93 Å", "structure": {"cell_A": [[7.252, 0.0, 0.0], [0.0, 7.252, 0.0], [0.0, 0.0, 48.0]], "symbols": "Ba Ba O O O O O Ba Ba Si Si O O O O Ba Ba Ba Ba O O O O O O Ba Ba Si Si O O O O Ba Ba Ba Ba O O O O O O Ba Ba Si Si O O O O Ba Ba Ba Ba O O O O O O Ba Ba Si Si O O O O Ba Ba O Si Mo Si Si Mo Si Si Mo Si Si Mo Si Si Mo Si Si Mo Si Si Mo Si Si Mo Si Si Mo Si Si Mo Si Si Mo Si Si Mo Si Si Mo Si Si Mo Si Si Mo Si", "substrate_atoms": 72, "positions_from_the_learned_potential_A": [[6.09, 1.93, 6.6], [1.16, 5.32, 6.6], [7.24, 7.24, 6.54], [4.51, 1.06, 8.31], [6.27, 4.45, 8.2], [2.74, 6.19, 8.29], [0.99, 2.77, 8.21], [0.0, 0.0, 9.32], [3.63, 3.63, 9.27], [0.0, 3.62, 9.2], [3.63, 7.25, 9.18], [6.38, 2.66, 10.21], [4.6, 6.38, 10.2], [0.88, 4.6, 10.2], [2.65, 0.86, 10.21], [2.31, 5.93, 12.01], [4.94, 1.32, 12.01], [1.32, 2.31, 12.01], [5.93, 4.94, 12.01], [3.63, 3.63, 12.01], [0.0, 0.0, 12.01], [0.93, 4.55, 13.84], [2.7, 0.93, 13.84], [6.32, 2.7, 13.84], [4.55, 6.32, 13.84], [3.63, 3.63, 14.82], [0.0, 0.0, 14.82], [3.63, 0.0, 14.82], [0.0, 3.63, 14.82], [2.7, 6.32, 15.81], [0.93, 2.7, 15.81], [4.55, 0.93, 15.81], [6.32, 4.55, 15.81], [5.93, 2.31, 17.63], [1.32, 4.94, 17.63], [4.94, 5.93, 17.63], [2.31, 1.32, 17.63], [0.0, 0.0, 17.63], [3.63, 3.63, 17.63], [4.55, 0.93, 19.46], [6.32, 4.55, 19.46], [2.7, 6.32, 19.46], [0.93, 2.7, 19.46], [0.0, 0.0, 20.44], [3.63, 3.63, 20.44], [0.0, 3.63, 20.44], [3.63, 0.0, 20.44], [6.32, 2.7, 21.43], [4.55, 6.32, 21.43], [0.93, 4.55, 21.43], [2.7, 0.93, 21.43], [2.31, 5.94, 23.25], [4.94, 1.31, 23.25], [1.3, 2.32, 23.27], [5.95, 4.93, 23.27], [3.62, 3.63, 23.3], [7.25, 0.0, 23.35], [0.95, 4.53, 25.06], [2.76, 0.98, 25.04], [6.31, 2.73, 25.06], [4.49, 6.27, 25.05], [3.63, 3.63, 25.91], [0.0, 0.0, 26.0], [3.62, 7.25, 26.04], [0.0, 3.63, 26.1], [2.64, 6.4, 27.04], [0.96, 2.61, 26.95], [4.61, 0.85, 27.03], [6.29, 4.63, 26.96], [4.82, 5.74, 28.68], [2.43, 1.51, 28.68], [3.62, 3.63, 29.59], [6.53, 5.08, 41.46], [0.0, 0.01, 40.24], [6.53, 5.08, 38.98], [5.8, 2.91, 37.69], [6.53, 5.08, 36.42], [7.25, 0.01, 35.13], [6.53, 5.1, 33.86], [0.0, 0.01, 32.56], [6.58, 5.05, 31.38], [0.73, 2.18, 41.46], [1.45, 4.36, 40.24], [0.73, 2.18, 38.98], [7.25, 0.01, 37.69], [0.72, 2.18, 36.42], [1.46, 4.36, 35.14], [0.72, 2.17, 33.86], [1.46, 4.34, 32.61], [0.67, 2.21, 31.38], [3.63, 3.63, 41.46], [4.35, 5.81, 40.24], [3.63, 3.63, 38.98], [2.9, 1.46, 37.69], [3.62, 3.63, 36.42], [4.34, 5.81, 35.13], [3.63, 3.63, 33.83], [4.36, 5.8, 32.59], [3.62, 3.63, 31.22], [5.08, 0.73, 41.46], [5.8, 2.91, 40.24], [5.08, 0.73, 38.98], [4.35, 5.81, 37.69], [5.07, 0.73, 36.42], [5.79, 2.91, 35.14], [5.07, 0.74, 33.83], [5.78, 2.92, 32.6], [5.06, 0.77, 31.32], [2.18, 6.53, 41.46], [2.9, 1.46, 40.24], [2.18, 6.53, 38.98], [1.45, 4.36, 37.69], [2.17, 6.53, 36.42], [2.9, 1.46, 35.13], [2.18, 6.53, 33.83], [2.89, 1.47, 32.59], [2.19, 6.49, 31.32]], "relaxed_positions_A": [[6.09, 1.93, 6.6], [1.16, 5.32, 6.6], [7.24, 7.24, 6.54], [4.51, 1.06, 8.31], [6.27, 4.45, 8.2], [2.74, 6.19, 8.29], [0.99, 2.77, 8.21], [0.0, 0.0, 9.32], [3.63, 3.63, 9.27], [0.0, 3.62, 9.2], [3.63, 7.25, 9.18], [6.38, 2.66, 10.21], [4.6, 6.38, 10.2], [0.88, 4.6, 10.2], [2.65, 0.86, 10.21], [2.31, 5.93, 12.01], [4.94, 1.32, 12.01], [1.32, 2.31, 12.01], [5.93, 4.94, 12.01], [3.63, 3.63, 12.01], [0.0, 0.0, 12.01], [0.93, 4.55, 13.84], [2.7, 0.93, 13.84], [6.32, 2.7, 13.84], [4.55, 6.32, 13.84], [3.63, 3.63, 14.82], [0.0, 0.0, 14.82], [3.63, 0.0, 14.82], [0.0, 3.63, 14.82], [2.7, 6.32, 15.81], [0.93, 2.7, 15.81], [4.55, 0.93, 15.81], [6.32, 4.55, 15.81], [5.93, 2.31, 17.63], [1.32, 4.94, 17.63], [4.94, 5.93, 17.63], [2.31, 1.32, 17.63], [0.0, 0.0, 17.63], [3.63, 3.63, 17.63], [4.55, 0.93, 19.46], [6.32, 4.55, 19.46], [2.7, 6.32, 19.46], [0.93, 2.7, 19.46], [0.0, 0.0, 20.44], [3.63, 3.63, 20.44], [0.0, 3.63, 20.44], [3.63, 0.0, 20.44], [6.32, 2.7, 21.43], [4.55, 6.32, 21.43], [0.93, 4.55, 21.43], [2.7, 0.93, 21.43], [2.31, 5.95, 23.25], [4.94, 1.31, 23.25], [1.29, 2.32, 23.28], [5.96, 4.93, 23.28], [3.63, 3.63, 23.29], [7.25, 0.0, 23.34], [0.94, 4.53, 25.05], [2.76, 0.97, 25.03], [6.31, 2.73, 25.05], [4.49, 6.28, 25.04], [3.63, 3.63, 25.89], [0.0, 0.0, 26.0], [3.63, 7.25, 26.04], [0.0, 3.63, 26.08], [2.65, 6.4, 27.03], [0.97, 2.62, 26.93], [4.61, 0.86, 27.03], [6.28, 4.64, 26.93], [4.81, 5.72, 28.67], [2.44, 1.54, 28.67], [3.62, 3.63, 29.63], [6.53, 5.08, 41.5], [0.0, 0.01, 40.28], [6.53, 5.08, 39.02], [5.8, 2.91, 37.73], [6.53, 5.08, 36.46], [7.25, 0.01, 35.17], [6.53, 5.08, 33.88], [-0.0, 0.0, 32.62], [6.58, 5.07, 31.45], [0.73, 2.18, 41.5], [1.45, 4.36, 40.28], [0.73, 2.18, 39.02], [7.25, 0.0, 37.73], [0.72, 2.18, 36.46], [1.45, 4.36, 35.17], [0.72, 2.18, 33.88], [1.46, 4.38, 32.6], [0.67, 2.19, 31.45], [3.63, 3.63, 41.5], [4.35, 5.81, 40.28], [3.63, 3.63, 39.02], [2.9, 1.46, 37.73], [3.62, 3.63, 36.46], [4.35, 5.8, 35.17], [3.62, 3.63, 33.87], [4.37, 5.79, 32.57], [3.62, 3.63, 31.26], [5.08, 0.73, 41.5], [5.8, 2.91, 40.28], [5.08, 0.73, 39.02], [4.35, 5.81, 37.73], [5.08, 0.73, 36.46], [5.8, 2.9, 35.17], [5.07, 0.73, 33.85], [5.79, 2.89, 32.6], [5.05, 0.73, 31.36], [2.18, 6.53, 41.5], [2.9, 1.46, 40.28], [2.18, 6.53, 39.02], [1.45, 4.36, 37.73], [2.17, 6.53, 36.46], [2.9, 1.46, 35.17], [2.18, 6.54, 33.85], [2.88, 1.47, 32.57], [2.2, 6.53, 31.36]], "largest_force_eV_per_A": 0.054}, "notes_on_the_results": {"warnings": ["The slab of Ba₃SiO₅ carries a field, by which its levels are put 0.22 eV lower at the interface than in its middle. The values are less sure for that.", "Alone, the slab of Ba₃SiO₅ has states deep in its gap, as a face that isn't fully reconstructed does. Its bare levels, the dipole and the work may therefore be far from a real surface's, and so may the line-up where the crystals hardly bond."]}, "run_times": ["structure search with the learned potential PET-MAD and D3 (117 atoms): 355 s on 16 vCPUs (AMD EPYC).", "r²SCAN+rVV10 potentials and edges of a bulk crystal in our DFT code (18 atoms): 9 s on 16 vCPUs (AMD EPYC).", "HSE06 band edges of a bulk crystal in our DFT code (18 atoms): 22 s on 16 vCPUs (Intel Xeon).", "r²SCAN+rVV10 relaxation of a slab in our DFT code, 3 runs (45 to 117 atoms): 64 to 269 s each on 16 vCPUs (Intel Xeon).", "r²SCAN+rVV10 single point of a slab in our DFT code (117 atoms): 2,594 s on 16 vCPUs (Intel Xeon).", "r²SCAN+rVV10 single point of a slab in our DFT code, 2 runs (45 to 72 atoms): 40 to 177 s each on 16 vCPUs (Intel Xeon)."]}